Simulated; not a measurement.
{"formula": "Cs2Mg2Po3", "space_group": "C2/m", "property": "band gap", "method": {"name": "HSE06, without phonons or spin–orbit coupling, but for the values that name the coupling", "program": "dft", "known_error": "We have no test against measurement on compounds of Po or At, and in our tests on 56 of Tl, Pb or Bi, HSE06 without spin–orbit coupling missed the measured gap by 0.5 eV on average, and was usually too wide."}, "notes": ["The change that spin–orbit coupling makes to the gap is from HSE06 made self-consistent with it.", "In our tests on 16 gaps under 4 eV, HSE06 with the coupling was 0.2 eV narrower than measured on average, and it can be 1 eV narrower in an ionic crystal.", "Coordinates of k are in the reciprocal axes of the conventional cell.", "The remaining notes are on the crystal's structure and ground state.", "Nearly all the compounds of Po from which the hull is built are copies of like elements' compounds, so a missing competing phase is likelier than usual."], "values": {"band_gap_eV": 1.58, "gap_type": "indirect", "valence_top_at": "zone-boundary point k = (1, 0, −0.5)", "conduction_bottom_at": "Γ", "least_direct_gap_eV": 1.65, "least_direct_gap_at": "Γ", "band_gap_with_spin_orbit_eV": 1.16, "gap_type_with_spin_orbit": "indirect, but nearly direct", "least_direct_gap_with_spin_orbit_eV": 1.18}, "structure": {"cell": {"a": 15.635, "b": 4.768, "c": 9.59, "beta": 123.39}, "sites": [["Cs", "4i", 0.4345, 0, 0.6515], ["Mg", "4i", 0.1965, 0, 0.0666], ["Po", "2a", 0, 0, 0], ["Po", "4i", 0.1851, 0, 0.7503]], "relaxed_in": "r²SCAN+rVV10", "starting_structure": "a guess, made by putting other elements into another crystal's structure, with its cell estimated from like compounds, by learned potentials and a fit to DFT's volumes"}, "ground_state": {"method": "r²SCAN+rVV10", "program": "dft", "energy_above_hull_meV_per_atom": 45, "band_gap_eV": 1.33, "band_gap_with_spin_orbit_eV": 0.98, "magnetic_order": "none"}, "run_times": {"this_property": ["HSE06 single point with band energies, 2 runs (7 atoms): 16 s (16 k-points, bands at 2 k-points) and 25 s (54 k-points, bands at 3 k-points) on 16 vCPUs (Intel Xeon).", "HSE06+SOC single point with band energies (7 atoms, 16 k-points, bands at 2 k-points): 3.8 min on 16 vCPUs (Intel Xeon).", "Together these used 72 vCPU-minutes."]}}